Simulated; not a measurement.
{"formula": "FrAtBr2", "space_group": "R-3m", "property": "Bader charges", "method": {"name": "r²SCAN+rVV10, with Bader's analysis of the density", "program": "our DFT code", "known_error": "In our tests on over 100 crystals, our DFT code's and VASP's mean charges of an element differed by 0.01 e in the median, and by about 0.3 e at most, in perchlorates, where our DFT code's match a calculation with all the electrons."}, "notes": ["A Bader charge is not an oxidation state: in a salt it's usually smaller, and in an alloy it also counts how the atoms share the space.", "Our own script averages the atoms' charges, and gives any maximum of the density on a bond between two like atoms of a non-metal or metalloid to those atoms.", "The values leave out spin–orbit coupling.", "The remaining notes are on the crystal's structure and ground state.", "Nearly all the compounds of At and Fr from which the hull is built are copies of like elements' compounds, so a missing competing phase is likelier than usual.", "Spin–orbit coupling, left out unless a result names it, is strong in At. In our r²SCAN tests it raised four astatides' formation energies by 0.2 eV per At atom, lowered KAtF₄'s by as much, and narrowed the astatides' gaps by up to 0.9 eV.", "The gap of a halide in r²SCAN+rVV10 is typically 25 to 35% too narrow, by our tests.", "With spin–orbit coupling a gap in r²SCAN+rVV10 is usually too narrow, so it needn't be nearer the real one than the gap without."], "values": {"mean_charges_e": {"Fr": 0.86, "At": 0.26, "Br": -0.56}, "mean_basin_volumes_Å3": {"Fr": 42.5, "At": 44.4, "Br": 37.8}}, "structure": {"cell": {"a": 6.559, "c": 13.097}, "sites": [["Fr", "3a", 0, 0, 0], ["At", "3b", 0, 0, 0.5], ["Br", "6c", 0, 0, 0.2877]], "relaxed_in": "r²SCAN+rVV10", "starting_structure": "a guess, made by putting other elements into another crystal's structure, with its cell estimated from like compounds, by learned potentials and a fit to DFT's volumes"}, "ground_state": {"method": "r²SCAN+rVV10", "program": "our DFT code", "energy_above_hull_meV_per_atom": 0, "magnetic_order": "none"}, "run_times": {"this_property": ["Our DFT code, r²SCAN+rVV10 single point with Bader charges (4 atoms, 7×7×7 k-mesh): 18 s on 4 vCPUs (Intel Xeon)."]}}